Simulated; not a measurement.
{"subject": "Diffusion of the Si vacancy along the (011) twin boundary of NiSi (MnP type)", "series": ["Vacancies, alone or with a guest, diffusing along the (011) twin boundary of NiSi (MnP type), in which the moving element changes", "Diffusion of the Si vacancy along grain boundaries of NiSi (MnP type), in which the boundary changes"], "method": "Plane-wave PAW r²SCAN, at a cutoff of 480 eV, with no spin–orbit coupling, zero-point energy, tunnelling or entropy. The periodic cell has 160 sites and one defect, 8.3 Å from its images. Its size is fixed, as are the atoms at its second boundary, 14.4 Å away. The perfect crystal's cell has 96 sites, and meshes that are about as dense. A learned potential proposed the defect's forms and the hops between them, some of several atoms at once, within about 4.5 Å of the boundary. An optimiser of ours then relaxed on r²SCAN's forces the forms that might be lowest, and the forms and saddles of the lowest routes, aiming at 0.03 eV/Å, on 6 k-points and with a Gaussian smearing of 0.25 eV. Those runs had no spin. Each relaxed hop was traced from end to end, in steps that move no atom by more than about 1 Å, so a short one may have no points but its ends and its top. No frequencies were calculated. Each energy is a single point on 31 k-points, with a search for lower electronic states, extrapolated from a smearing of 0.15 eV. There the program solves a few k-points and interpolates to the rest, and the search's trials take a coarser mesh. The other methods are such single points on r²SCAN's deciding structures, on 31 k-points, scaled to their own volume of NiSi: PBEsol (360 eV, lengths × 0.9978) and RPBE (360 eV, lengths × 1.0162). Lengths, charges and moments are r²SCAN's. A route is a chain of hops that carries the defect on without end, at least partly along the named direction, and its migration barrier is its highest point over that defect's lowest form. Either element could hop into the vacancy, making antisites near it (up to three in the search's starts), so the defect is any such group that lacks one Si atom, and it travels whole. Routes that need a second vacancy are left out. The clean boundary has the crystal's composition, and a strongly bound defect may mean that a real one doesn't. Each migration barrier counts from the lowest state in its own cell, so where the boundary binds the mover it can have a higher one than the crystal and still carry more.", "known_errors": "In random cases without a gap, a second search, twice as hard and on another potential, changed the easiest direction's value by 0.03 eV on average (2% of the mean value), and by over 0.1 eV in 4 of 32, and the other direction's by 0.02 eV on average (1% of the mean value), and by over 0.1 eV in 3 of 32. In tests, mostly of metals' grain boundaries, a new search in a cell of about twice the area changed the easiest direction's value by 0.15 eV on average (8% of the mean value), and by over 0.1 eV in 7 of 12, and the other direction's by 0.13 eV on average (6% of the mean value), and by over 0.1 eV in 3 of 11. One ordered boundary or interface at 0 K isn't a real one, which is more disordered and has many routes. ", "lab_check": "Too few measurements could be compared to pass or fail our migration barriers in conducting compounds. The mean error of r²SCAN was 1.56 eV for 3 loosely measured activation energies of guests in films of TiN (205% of their size, with all of ours too high). Such measurements disagree widely, and a film may have open gaps between its grains.", "clean_boundary": {"method": "r²SCAN", "crystal": "MnP type", "disorientation_deg": 62.13, "energy_J_m2": 0.279, "excess_volume_A": 0.04, "work_of_separation_J_m2": 3.16, "roomiest_hole_radius_A": 1.95, "roomiest_hole_radius_in_the_bulk_A": 1.93, "repeat_in_coincidence_cells": 1, "found_by": "A search of 854 trials on interatomic potentials, ranked by the learned PET-MAD, varied the grains' slide, the boundary's number of atoms and its repeat, at the crystal's composition. r²SCAN relaxed the lowest candidates, and this is the lowest of those that ended soundly, or the simplest that ties with it."}, "in_the_perfect_crystal": [{"defect": "the Si vacancy", "searched": {"PET-MAD": {"starts": 283, "forms": 169, "paths": 51}, "r²SCAN": {"forms": 7, "paths": 1}}, "forms": [{"form": "A", "emptiest_Si_site_before_it_was_emptied": {"neighbours_A": {"Ni": [2.26, 2.31, 2.31, 2.36, 2.39, 2.39], "Si": [2.65, 2.65]}, "next_atom_beyond_those_A": 3.16, "Voronoi_volume_A3": 12.3}, "nearest_atom_to_that_site_now_A": 2.25, "over_the_lowest_form_eV": {"r²SCAN": 0.0}}, {"form": "B", "antisites": ["Ni on Si, 2.4 Å from the empty site"], "element_of_the_empty_site": "Ni", "emptiest_Ni_site_before_it_was_emptied": {"neighbours_A": {"Si": [2.26, 2.31, 2.31, 2.36, 2.39, 2.39], "Ni": [2.64, 2.64, 2.69, 2.69]}, "next_atom_beyond_those_A": 3.34, "Voronoi_volume_A3": 11.5}, "nearest_atom_to_that_site_now_A": 1.88, "over_the_lowest_form_eV": {"r²SCAN": 1.13}}, {"form": "C", "emptiest_Si_site_before_it_was_emptied": {"neighbours_A": {"Ni": [2.26, 2.31, 2.31, 2.36, 2.39, 2.39], "Si": [2.65, 2.65]}, "next_atom_beyond_those_A": 3.16, "Voronoi_volume_A3": 12.3}, "nearest_atom_to_that_site_now_A": 1.8, "host_atoms_well_off_their_sites": 1, "over_the_lowest_form_eV": {"r²SCAN": 1.26}}, {"form": "D", "antisites": ["Ni on Si, 4.7 Å from the empty site"], "element_of_the_empty_site": "Ni", "emptiest_Ni_site_before_it_was_emptied": {"neighbours_A": {"Si": [2.26, 2.31, 2.31, 2.36, 2.39, 2.39], "Ni": [2.64, 2.64, 2.69, 2.69]}, "next_atom_beyond_those_A": 3.34, "Voronoi_volume_A3": 11.5}, "nearest_atom_to_that_site_now_A": 2.08, "over_the_lowest_form_eV": {"r²SCAN": 1.77}}, {"form": "E", "antisites": ["Ni on Si, 4.0 Å from the empty site"], "element_of_the_empty_site": "Ni", "emptiest_Ni_site_before_it_was_emptied": {"neighbours_A": {"Si": [2.26, 2.31, 2.31, 2.36, 2.39, 2.39], "Ni": [2.64, 2.64, 2.69, 2.69]}, "next_atom_beyond_those_A": 3.34, "Voronoi_volume_A3": 11.5}, "nearest_atom_to_that_site_now_A": 2.12, "over_the_lowest_form_eV": {"r²SCAN": 1.79}}, {"form": "F", "antisites": ["Ni on Si, 3.8 Å from the empty site"], "element_of_the_empty_site": "Ni", "emptiest_Ni_site_before_it_was_emptied": {"neighbours_A": {"Si": [2.26, 2.31, 2.31, 2.36, 2.39, 2.39], "Ni": [2.64, 2.64, 2.69, 2.69]}, "next_atom_beyond_those_A": 3.34, "Voronoi_volume_A3": 11.5}, "nearest_atom_to_that_site_now_A": 2.08, "over_the_lowest_form_eV": {"r²SCAN": 1.8}}], "main_hops": [{"hop": 1, "between_forms": ["A", "A"], "atoms_that_move_A": [["Si", 2.42]], "Si_at_the_top": {"neighbours_A": {"Ni": [2.13, 2.15]}, "next_atom_beyond_those_A": 2.46, "Voronoi_volume_A3": 14.4, "Bader_charge_e": 0.64}, "top_over_its_two_ends_eV": {"r²SCAN": [0.96, 0.96]}, "top_over_the_lowest_form_eV": {"r²SCAN": 0.96}}], "lowest_route_in_any_direction": {"hops_in_a_repeat": 2, "repeat_A": 3.34, "highest_hop": 1, "migration_barrier_eV": {"r²SCAN": 0.96, "PBEsol": 0.95, "RPBE": 0.88}}}], "at_the_boundary": [{"defect": "the Si vacancy", "searched": {"PET-MAD": {"starts": 787, "forms": 261, "paths": 1312}, "r²SCAN": {"forms": 14, "paths": 15, "further_tops_looked_at": 34}}, "forms": [{"form": "A", "emptiest_Si_site_before_it_was_emptied": {"height_A": 3.84, "neighbours_A": {"Ni": [2.26, 2.29, 2.31, 2.36, 2.38, 2.38], "Si": [2.65, 2.69]}, "next_atom_beyond_those_A": 3.14, "Voronoi_volume_A3": 12.4}, "nearest_atom_to_that_site_now_A": 1.87, "over_the_lowest_form_eV": {"r²SCAN": 0.0}}, {"form": "B", "emptiest_Si_site_before_it_was_emptied": {"height_A": 1.96, "neighbours_A": {"Ni": [2.22, 2.24, 2.3, 2.34, 2.38, 2.52], "Si": [2.61, 2.69]}, "next_atom_beyond_those_A": 3.15, "Voronoi_volume_A3": 12.2}, "nearest_atom_to_that_site_now_A": 2.13, "over_the_lowest_form_eV": {"r²SCAN": 0.03}}, {"form": "C", "emptiest_Si_site_before_it_was_emptied": {"height_A": 0.95, "neighbours_A": {"Ni": [2.31, 2.32, 2.33, 2.34, 2.36, 2.38], "Si": [2.59, 2.61]}, "next_atom_beyond_those_A": 3.15, "Voronoi_volume_A3": 12.4}, "nearest_atom_to_that_site_now_A": 2.3, "over_the_lowest_form_eV": {"r²SCAN": 0.15}}, {"form": "D", "emptiest_Si_site_before_it_was_emptied": {"height_A": 0.95, "neighbours_A": {"Ni": [2.31, 2.32, 2.33, 2.34, 2.36, 2.38], "Si": [2.59, 2.61]}, "next_atom_beyond_those_A": 3.15, "Voronoi_volume_A3": 12.4}, "nearest_atom_to_that_site_now_A": 2.28, "over_the_lowest_form_eV": {"r²SCAN": 0.19}}, {"form": "E", "emptiest_Si_site_before_it_was_emptied": {"height_A": 1.96, "neighbours_A": {"Ni": [2.22, 2.24, 2.3, 2.34, 2.38, 2.52], "Si": [2.61, 2.69]}, "next_atom_beyond_those_A": 3.15, "Voronoi_volume_A3": 12.2}, "nearest_atom_to_that_site_now_A": 2.14, "over_the_lowest_form_eV": {"r²SCAN": 0.19}}, {"form": "F", "emptiest_Si_site_before_it_was_emptied": {"height_A": 1.96, "neighbours_A": {"Ni": [2.22, 2.24, 2.3, 2.34, 2.38, 2.52], "Si": [2.61, 2.69]}, "next_atom_beyond_those_A": 3.15, "Voronoi_volume_A3": 12.2}, "nearest_atom_to_that_site_now_A": 1.81, "over_the_lowest_form_eV": {"r²SCAN": 0.2}}, {"form": "G", "emptiest_Si_site_before_it_was_emptied": {"height_A": 3.84, "neighbours_A": {"Ni": [2.26, 2.29, 2.31, 2.36, 2.38, 2.38], "Si": [2.65, 2.69]}, "next_atom_beyond_those_A": 3.14, "Voronoi_volume_A3": 12.4}, "nearest_atom_to_that_site_now_A": 2.24, "over_the_lowest_form_eV": {"r²SCAN": 0.26}}, {"form": "H", "emptiest_Si_site_before_it_was_emptied": {"height_A": 0.95, "neighbours_A": {"Ni": [2.31, 2.32, 2.33, 2.34, 2.36, 2.38], "Si": [2.59, 2.61]}, "next_atom_beyond_those_A": 3.15, "Voronoi_volume_A3": 12.4}, "nearest_atom_to_that_site_now_A": 2.25, "over_the_lowest_form_eV": {"r²SCAN": 0.36}}, {"form": "I", "emptiest_Si_site_before_it_was_emptied": {"height_A": 3.84, "neighbours_A": {"Ni": [2.26, 2.29, 2.31, 2.36, 2.38, 2.38], "Si": [2.65, 2.69]}, "next_atom_beyond_those_A": 3.14, "Voronoi_volume_A3": 12.4}, "nearest_atom_to_that_site_now_A": 1.85, "host_atoms_well_off_their_sites": 1, "over_the_lowest_form_eV": {"r²SCAN": 1.14}}, {"form": "J", "emptiest_Si_site_before_it_was_emptied": {"height_A": 1.96, "neighbours_A": {"Ni": [2.22, 2.24, 2.3, 2.34, 2.38, 2.52], "Si": [2.61, 2.69]}, "next_atom_beyond_those_A": 3.15, "Voronoi_volume_A3": 12.2}, "nearest_atom_to_that_site_now_A": 1.79, "host_atoms_well_off_their_sites": 1, "over_the_lowest_form_eV": {"r²SCAN": 1.2}}], "main_hops": [{"hop": 1, "between_forms": ["F", "B"], "atoms_that_move_A": [["Si", 0.65]], "Si_at_the_top": {"height_A": 3.81, "neighbours_A": {"Ni": [2.19, 2.24, 2.25, 2.31, 2.4, 2.41]}, "next_atom_beyond_those_A": 2.73, "Voronoi_volume_A3": 12.1, "Bader_charge_e": 0.62}, "top_over_its_two_ends_eV": {"r²SCAN": [0.65, 0.83]}, "top_over_the_lowest_form_eV": {"r²SCAN": 0.86}}, {"hop": 2, "between_forms": ["E", "F"], "atoms_that_move_A": [["Si", 0.71]], "Si_at_the_top": {"height_A": 1.91, "neighbours_A": {"Ni": [2.24, 2.26, 2.3, 2.36, 2.37, 2.43], "Si": [2.63, 2.67]}, "next_atom_beyond_those_A": 3.19, "Voronoi_volume_A3": 12.2, "Bader_charge_e": 0.54}, "top_over_its_two_ends_eV": {"r²SCAN": [0.67, 0.66]}, "top_over_the_lowest_form_eV": {"r²SCAN": 0.86}}, {"hop": 3, "between_forms": ["A", "G"], "atoms_that_move_A": [["Si", 0.66]], "Si_at_the_top": {"height_A": 1.97, "neighbours_A": {"Ni": [2.2, 2.22, 2.29, 2.34, 2.38, 2.41]}, "next_atom_beyond_those_A": 2.83, "Voronoi_volume_A3": 12.3, "Bader_charge_e": 0.69}, "top_over_its_two_ends_eV": {"r²SCAN": [0.88, 0.63]}, "top_over_the_lowest_form_eV": {"r²SCAN": 0.88}}, {"hop": 4, "between_forms": ["A", "F"], "atoms_that_move_A": [["Si", 2.52]], "Si_at_the_top": {"height_A": 3.02, "neighbours_A": {"Ni": [2.12, 2.13]}, "next_atom_beyond_those_A": 2.46, "Voronoi_volume_A3": 13.7, "Bader_charge_e": 0.65}, "top_over_its_two_ends_eV": {"r²SCAN": [0.89, 0.68]}, "top_over_the_lowest_form_eV": {"r²SCAN": 0.89}}, {"hop": 5, "between_forms": ["B", "G"], "atoms_that_move_A": [["Si", 2.51]], "Si_at_the_top": {"height_A": 2.69, "neighbours_A": {"Ni": [2.12, 2.14]}, "next_atom_beyond_those_A": 2.47, "Voronoi_volume_A3": 13.8, "Bader_charge_e": 0.65}, "top_over_its_two_ends_eV": {"r²SCAN": [0.9, 0.68]}, "top_over_the_lowest_form_eV": {"r²SCAN": 0.94}}, {"hop": 6, "between_forms": ["C", "D"], "atoms_that_move_A": [["Si", 2.38]], "Si_at_the_top": {"height_A": 0.33, "neighbours_A": {"Ni": [2.14, 2.16]}, "next_atom_beyond_those_A": 2.45, "Voronoi_volume_A3": 14.3, "Bader_charge_e": 0.6}, "top_over_its_two_ends_eV": {"r²SCAN": [0.91, 0.87]}, "top_over_the_lowest_form_eV": {"r²SCAN": 1.05}}, {"hop": 7, "between_forms": ["C", "F"], "atoms_that_move_A": [["Si", 2.35]], "Si_at_the_top": {"height_A": 1.35, "neighbours_A": {"Ni": [2.16, 2.17]}, "next_atom_beyond_those_A": 2.49, "Voronoi_volume_A3": 14.3, "Bader_charge_e": 0.55}, "top_over_its_two_ends_eV": {"r²SCAN": [0.97, 0.91]}, "top_over_the_lowest_form_eV": {"r²SCAN": 1.12}}, {"hop": 8, "between_forms": ["D", "E"], "atoms_that_move_A": [["Si", 2.39]], "Si_at_the_top": {"height_A": 1.32, "neighbours_A": {"Ni": [2.13, 2.15]}, "next_atom_beyond_those_A": 2.46, "Voronoi_volume_A3": 14.1, "Bader_charge_e": 0.63}, "top_over_its_two_ends_eV": {"r²SCAN": [0.96, 0.95]}, "top_over_the_lowest_form_eV": {"r²SCAN": 1.15}}], "lowest_route_along_[100]": {"hops_in_a_repeat": 4, "repeat_A": {"[100]": 5.11, "[01-1]": 0.0}, "highest_hop": 5, "migration_barrier_eV": {"r²SCAN": 0.94, "PBEsol": 0.9, "RPBE": 0.85}}, "lowest_route_along_[01-1]": {"hops_in_a_repeat": 8, "repeat_A": {"[100]": 5.11, "[01-1]": 6.5}, "highest_hop": 8, "migration_barrier_eV": {"r²SCAN": 1.15, "PBEsol": 1.13, "RPBE": 1.01}}}], "result": {"in the perfect crystal": {"migration_barrier_eV": {"r²SCAN": 0.96, "PBEsol": 0.95, "RPBE": 0.88}}, "along [100]": {"migration_barrier_eV": {"r²SCAN": 0.94, "PBEsol": 0.9, "RPBE": 0.85}}, "along [01-1]": {"migration_barrier_eV": {"r²SCAN": 1.15, "PBEsol": 1.13, "RPBE": 1.01}}, "segregation_energy_eV_negative_if_bound": {"r²SCAN": -0.26, "PBEsol": -0.29, "RPBE": -0.24}, "easiest_top_over_the_lowest_state_in_the_perfect_crystal_eV": {"r²SCAN": 0.68, "PBEsol": 0.61, "RPBE": 0.61}, "easiest_direction_less_the_perfect_crystal_eV": {"r²SCAN": -0.03, "PBEsol": -0.05, "RPBE": -0.04}, "agreement": "In r²SCAN, PBEsol and RPBE the difference is within 0.05 eV of zero.", "with_the_segregation_energy_counted": {"about": "That difference plus the segregation energy is the change in the activation energy of the flux that this defect carries, while it's dilute and in equilibrium with the perfect crystal. A strongly bound one soon fills its sites, and then gains less. Another defect may carry more.", "easiest_direction_less_the_perfect_crystal_eV": {"r²SCAN": -0.29, "PBEsol": -0.34, "RPBE": -0.28}, "agreement": "The methods agree on the sign. In r²SCAN, PBEsol and RPBE that flux has a lower activation energy along the boundary. They span 0.06 eV, or 18% of the largest."}, "log10_rates": {"about": "The common logarithm of (kT/h) exp(−E/kT), per second, with that migration barrier as E. The prefactor is assumed, and entropies and correlation are left out, so it may be off by a few powers of ten. It's for a defect that is already there.", "at_100_C": {"easiest direction": {"r²SCAN": 0.2, "PBEsol": 0.7, "RPBE": 1.4, "spread": 1.2}, "perfect crystal": {"r²SCAN": -0.1, "PBEsol": 0.1, "RPBE": 1.0, "spread": 1.1}}, "at_400_C": {"easiest direction": {"r²SCAN": 6.1, "PBEsol": 6.4, "RPBE": 6.8, "spread": 0.7}, "perfect crystal": {"r²SCAN": 6.0, "PBEsol": 6.0, "RPBE": 6.6, "spread": 0.6}}}}, "structures": {"of": "the Si vacancy, at the boundary, relaxed in r²SCAN", "cell_A": [[5.111, 6.4961, 0.0], [-5.111, 6.4961, 0.0], [0.0, 0.0, 28.746]], "boundary_at_z_A": 14.37, "symbols": "Ni Ni Ni Ni Ni Ni Ni Ni Si Si Si Si Si Si Si Si Si Si Si Si Si Si Si Si Ni Ni Ni Ni Ni Ni Ni Ni Ni Ni Ni Ni Ni Ni Ni Ni Ni Ni Ni Ni Ni Ni Ni Ni Ni Ni Ni Ni Ni Ni Ni Ni Ni Ni Ni Ni Ni Ni Ni Ni Ni Ni Ni Ni Ni Ni Ni Ni Ni Ni Ni Ni Ni Ni Ni Ni Ni Ni Ni Ni Ni Ni Ni Ni Ni Ni Ni Ni Ni Ni Ni Ni Si Si Si Si Si Si Si Si Si Si Si Si Si Si Si Si Si Si Si Si Si Si Si Si Si Si Si Si Si Si Si Si Si Si Si Si Si Si Si Si Si Si Si Si Si Si Si Si Si Si Si Si Si Si Si Si Si Si Si Si Si Si Si", "lowest_form_A": [[1.28, 5.98, 0.0], [3.83, 2.73, 0.0], [3.83, 5.33, 0.0], [1.28, 2.09, 0.0], [1.28, 12.48, 0.0], [3.83, 9.23, 0.0], [3.83, 11.83, 0.0], [1.28, 8.58, 0.0], [4.71, 0.76, 0.95], [0.4, 4.01, 0.95], [2.26, 5.54, 1.96], [2.85, 2.29, 1.96], [4.82, 2.29, 26.79], [0.29, 5.54, 26.79], [2.96, 0.76, 27.8], [2.15, 4.01, 27.8], [4.71, 7.26, 0.95], [0.4, 10.51, 0.95], [2.26, 12.04, 1.96], [2.85, 8.79, 1.96], [4.82, 8.79, 26.79], [0.29, 12.04, 26.79], [2.96, 7.26, 27.8], [2.15, 10.51, 27.8], [1.21, 0.97, 2.7], [3.89, 4.22, 2.7], [3.79, 0.42, 3.07], [1.31, 3.67, 3.07], [3.86, 5.97, 5.62], [1.24, 2.73, 5.6], [3.77, 2.18, 5.97], [1.33, 5.44, 5.97], [1.21, 4.38, 8.51], [3.83, 1.14, 8.68], [1.25, 0.46, 8.71], [3.8, 3.73, 8.74], [1.29, 5.6, 11.26], [3.97, 2.32, 11.3], [3.87, 6.18, 11.74], [1.37, 2.89, 11.7], [3.9, 0.66, 14.18], [1.28, 3.91, 14.18], [1.35, 1.27, 14.52], [3.83, 4.51, 14.51], [3.9, 5.5, 17.04], [1.26, 2.25, 17.04], [1.34, 6.07, 17.39], [3.82, 2.83, 17.38], [1.26, 0.55, 19.92], [3.89, 3.8, 19.92], [1.33, 4.38, 20.27], [3.81, 1.13, 20.26], [3.88, 2.1, 22.8], [1.25, 5.35, 22.8], [3.81, 5.93, 23.14], [1.32, 2.68, 23.14], [3.88, 0.41, 25.67], [1.24, 3.66, 25.67], [1.34, 0.96, 26.05], [3.78, 4.21, 26.04], [1.22, 7.47, 2.7], [3.89, 10.71, 2.69], [3.8, 6.92, 3.08], [1.31, 10.17, 3.07], [3.86, 12.48, 5.59], [1.23, 9.23, 5.6], [3.76, 8.68, 5.97], [1.31, 11.92, 6.0], [1.26, 10.88, 8.65], [3.86, 7.65, 8.63], [1.28, 6.97, 8.68], [3.82, 10.22, 8.67], [1.22, 12.13, 11.28], [3.91, 8.87, 11.27], [3.79, 12.62, 11.7], [1.34, 9.38, 11.7], [3.89, 7.16, 14.22], [1.26, 10.41, 14.17], [1.34, 7.75, 14.49], [3.83, 11.01, 14.5], [3.9, 11.99, 17.04], [1.26, 8.75, 17.04], [1.34, 12.57, 17.39], [3.81, 9.33, 17.4], [1.25, 7.04, 19.92], [3.89, 10.29, 19.93], [1.33, 10.88, 20.27], [3.81, 7.63, 20.27], [3.88, 8.6, 22.8], [1.25, 11.84, 22.8], [3.81, 12.43, 23.14], [1.32, 9.18, 23.14], [3.88, 6.91, 25.67], [1.24, 10.15, 25.67], [1.34, 7.46, 26.05], [3.78, 10.7, 26.04], [0.35, 5.61, 3.87], [4.75, 2.36, 3.87], [2.91, 4.04, 4.81], [2.19, 0.79, 4.81], [4.8, 4.09, 6.76], [0.28, 0.86, 6.72], [2.95, 5.67, 7.76], [2.17, 2.44, 7.72], [4.63, 5.69, 9.65], [0.46, 2.53, 9.6], [2.31, 1.07, 10.6], [-0.28, 4.23, 12.41], [0.37, 7.42, 12.41], [2.24, 5.84, 13.34], [2.97, 2.62, 13.35], [0.4, 5.8, 15.28], [4.77, 2.55, 15.28], [2.94, 0.94, 16.26], [2.23, 4.19, 16.26], [4.77, 0.88, 18.17], [0.38, 4.13, 18.18], [2.21, 2.49, 19.13], [2.94, 5.74, 19.13], [0.38, 2.43, 21.05], [4.76, 5.68, 21.05], [2.2, 0.8, 22.01], [2.93, 4.05, 22.01], [0.38, 0.74, 23.94], [4.75, 3.98, 23.94], [2.91, 2.34, 24.89], [2.21, 5.59, 24.89], [0.34, 12.1, 3.88], [4.75, 8.86, 3.87], [2.89, 10.55, 4.8], [2.2, 7.29, 4.81], [4.79, 10.62, 6.68], [0.28, 7.35, 6.71], [2.94, 12.21, 7.72], [2.15, 8.94, 7.72], [4.74, 12.19, 9.6], [0.41, 8.96, 9.6], [2.82, 10.77, 10.59], [2.34, 7.47, 10.58], [-0.37, 10.71, 12.38], [5.47, 7.52, 12.46], [2.19, 12.36, 13.39], [2.97, 9.11, 13.38], [0.4, 12.3, 15.3], [4.77, 9.06, 15.3], [2.93, 7.44, 16.27], [2.23, 10.68, 16.25], [4.77, 7.38, 18.18], [0.38, 10.63, 18.17], [2.21, 8.99, 19.14], [2.94, 12.24, 19.13], [0.38, 8.93, 21.05], [4.76, 12.18, 21.05], [2.2, 7.29, 22.01], [2.93, 10.54, 22.01], [0.38, 7.23, 23.94], [4.75, 10.48, 23.94], [2.91, 8.84, 24.89], [2.21, 12.08, 24.89]], "top_of_the_easiest_route_A": [[1.28, 5.98, 0.0], [3.83, 2.73, 0.0], [3.83, 5.33, 0.0], [1.28, 2.09, 0.0], [1.28, 12.48, 0.0], [3.83, 9.23, 0.0], [3.83, 11.83, 0.0], [1.28, 8.58, 0.0], [4.71, 0.76, 0.95], [0.4, 4.01, 0.95], [2.26, 5.54, 1.96], [2.85, 2.29, 1.96], [4.82, 2.29, 26.79], [0.29, 5.54, 26.79], [2.96, 0.76, 27.8], [2.15, 4.01, 27.8], [4.71, 7.26, 0.95], [0.4, 10.51, 0.95], [2.26, 12.04, 1.96], [2.85, 8.79, 1.96], [4.82, 8.79, 26.79], [0.29, 12.04, 26.79], [2.96, 7.26, 27.8], [2.15, 10.51, 27.8], [1.22, 0.97, 2.7], [3.9, 4.22, 2.7], [3.8, 0.42, 3.08], [1.32, 3.67, 3.08], [3.88, 5.96, 5.61], [1.26, 2.72, 5.62], [3.8, 2.14, 5.97], [1.33, 5.39, 5.92], [1.21, 4.4, 8.45], [3.88, 1.16, 8.51], [1.31, 0.53, 8.8], [3.83, 3.79, 8.75], [1.24, 6.27, 11.26], [3.76, 2.82, 11.27], [3.66, 5.47, 11.63], [1.34, 2.06, 11.71], [3.81, 0.46, 14.32], [1.23, 3.75, 14.18], [1.25, 1.12, 14.33], [3.8, 4.37, 14.34], [3.85, 5.48, 16.99], [1.2, 2.23, 17.05], [1.28, 6.02, 17.37], [3.76, 2.79, 17.39], [1.22, 0.52, 19.94], [3.85, 3.77, 19.93], [1.3, 4.36, 20.26], [3.78, 1.11, 20.26], [3.86, 2.09, 22.8], [1.23, 5.34, 22.8], [3.79, 5.92, 23.13], [1.3, 2.68, 23.14], [3.87, 0.41, 25.67], [1.24, 3.66, 25.67], [1.33, 0.96, 26.05], [3.77, 4.21, 26.05], [1.22, 7.47, 2.69], [3.9, 10.71, 2.69], [3.8, 6.92, 3.08], [1.32, 10.16, 3.08], [3.88, 12.46, 5.62], [1.25, 9.22, 5.6], [3.81, 8.63, 5.95], [1.34, 11.88, 5.96], [1.28, 10.89, 8.51], [3.9, 7.65, 8.46], [1.33, 7.07, 8.78], [3.84, 10.3, 8.81], [1.22, 12.51, 11.26], [3.98, 9.31, 11.33], [3.91, 12.0, 11.74], [1.37, 8.82, 11.76], [3.82, 6.97, 14.38], [1.25, 10.22, 14.3], [1.28, 7.66, 14.35], [3.75, 10.88, 14.47], [3.87, 11.98, 17.02], [1.18, 8.74, 17.03], [1.29, 12.52, 17.41], [3.78, 9.29, 17.41], [1.22, 7.02, 19.93], [3.85, 10.27, 19.93], [1.29, 10.86, 20.26], [3.77, 7.6, 20.26], [3.86, 8.59, 22.8], [1.23, 11.84, 22.8], [3.79, 12.42, 23.13], [1.3, 9.17, 23.13], [3.87, 6.91, 25.67], [1.24, 10.16, 25.67], [1.33, 7.46, 26.05], [3.77, 10.7, 26.05], [0.35, 5.6, 3.85], [4.77, 2.35, 3.87], [2.94, 4.01, 4.81], [2.2, 0.77, 4.81], [4.78, 4.08, 6.73], [0.38, 0.83, 6.72], [2.92, 5.67, 7.71], [2.19, 2.46, 7.74], [4.7, 5.71, 9.58], [0.45, 2.52, 9.62], [1.35, 4.18, 11.68], [2.92, 0.82, 10.56], [4.81, 1.0, 12.39], [2.13, 5.77, 13.4], [2.92, 2.43, 13.39], [0.37, 5.68, 15.23], [4.68, 2.44, 15.28], [2.81, 0.9, 16.28], [2.22, 4.13, 16.2], [4.74, 0.86, 18.17], [0.33, 4.11, 18.18], [2.17, 2.47, 19.14], [2.9, 5.71, 19.1], [0.34, 2.41, 21.05], [4.73, 5.66, 21.05], [2.18, 0.79, 22.02], [2.9, 4.04, 22.02], [0.36, 0.73, 23.94], [4.74, 3.98, 23.94], [2.9, 2.34, 24.89], [2.2, 5.59, 24.89], [0.35, 12.1, 3.87], [4.77, 8.85, 3.87], [2.94, 10.51, 4.81], [2.2, 7.27, 4.8], [4.78, 10.58, 6.72], [0.37, 7.33, 6.72], [2.95, 12.2, 7.72], [2.2, 8.95, 7.7], [4.8, 12.24, 9.63], [0.38, 9.02, 9.65], [2.31, 10.63, 10.6], [2.94, 7.45, 10.52], [0.21, 10.68, 12.35], [4.76, 7.35, 12.39], [2.16, 12.17, 13.36], [3.02, 9.0, 13.42], [0.39, 12.18, 15.27], [4.74, 8.97, 15.29], [2.82, 7.43, 16.31], [2.22, 10.65, 16.3], [4.74, 7.34, 18.18], [0.3, 10.61, 18.17], [2.16, 8.97, 19.13], [2.91, 12.21, 19.12], [0.35, 8.91, 21.05], [4.73, 12.15, 21.05], [2.18, 7.28, 22.02], [2.9, 10.53, 22.02], [0.36, 7.23, 23.94], [4.73, 10.47, 23.94], [2.9, 8.84, 24.89], [2.2, 12.08, 24.89]]}, "run_times": ["search for forms and paths on the learned potential PET-MAD (159 atoms): 9,677 s on 16 vCPUs (AMD EPYC).", "r²SCAN relaxations of forms, paths and saddles in the DFT code, 48 runs (95 to 159 atoms): 93 to 2,220 s each on 8 vCPUs (AMD EPYC, Intel Xeon).", "search for forms and paths on the learned potential PET-MAD, 15 runs (95 to 159 atoms): 2 to 2,846 s each on 8 vCPUs (AMD EPYC, Intel Xeon).", "r²SCAN single point, with a search for lower electronic states, in the DFT code, 19 runs (159 to 160 atoms): 39 to 48 s each on one H200.", "PBEsol stresses of the perfect crystal, for its lattice, in the DFT code (8 atoms): 54 s on 16 vCPUs (AMD EPYC).", "PBEsol single point, with a search for lower electronic states, in the DFT code, 7 runs (159 to 160 atoms): 18 to 29 s each on one H200.", "RPBE stresses of the perfect crystal, for its lattice, in the DFT code (8 atoms): 49 s on 16 vCPUs (AMD EPYC).", "RPBE single point, with a search for lower electronic states, in the DFT code, 6 runs (159 atoms): 20 to 24 s each on one H200.", "RPBE single point, with a search for lower electronic states, in the DFT code (160 atoms): 20 s on one H100.", "r²SCAN single point, with a search for lower electronic states, in the DFT code, 8 runs (95 to 96 atoms): 359 to 558 s each on 8 vCPUs (AMD EPYC).", "PBEsol single point, with a search for lower electronic states, in the DFT code, 3 runs (95 to 96 atoms): 172 to 238 s each on 8 vCPUs (AMD EPYC).", "RPBE single point, with a search for lower electronic states, in the DFT code, 3 runs (95 to 96 atoms): 156 to 223 s each on 8 vCPUs (AMD EPYC)."]}